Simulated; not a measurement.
{"property": "how strain changes a point defect's energies", "host": "rutile SnO2", "formula": "SnO2", "defect": "N on a site of O", "symbol": "N_O", "method": "Plane-wave PAW DFT, in a supercell of 120 sites with one k-point away from Γ, Gaussian smearing of 0.01 eV and no symmetry, at 0 K and without vibrations, dispersion or spin–orbit coupling. Each charge starts from its own lowest site, structure and spin, which a search of many sites, rebonded shapes and random moves had found in r²SCAN and HSE06, without strain and with an older build. HSE06 relaxed the atoms to 0.005 eV/Å without strain, and to 0.01 at each strain of the series. DD-r²SCAN and r²SCAN each moved the atoms again, without strain. Each method has its own lattice and elastic constants, and its cutoff's middle is 510 eV in HSE06, 570 eV in DD-r²SCAN and 570 eV in r²SCAN. DD-r²SCAN is a dielectric-dependent global hybrid on r²SCAN, whose 24.3% of exact exchange is the inverse of r²SCAN's optical permittivity. G₀W₀ gives only the slope of the host's gap, on r²SCAN's orbitals and lattice and among 4×4×4 k-points, and warned that its gap or screening isn't converged. Each relaxed cell was searched for lower electronic states, with an open shell's net spin held. A strained one starts from the unstrained structure and magnetic order, so another form may come lower under strain. Dipoles come from the stress less the perfect supercell's, averaged over the defect's own symmetry. Charged formation energies have Kumagai and Oba's correction, with r²SCAN's static permittivity and its slope in the strain. Their dipoles take the band edge's own slope, in place of the program's estimated offset.", "known_error": "Against measurements, and as a share of their mean size, HSE06 missed the volumes of 12 dopants in Si, Ge, GaAs and diamond by 20% on average, the pressure shifts of 16 levels in Si, Ge, GaAs and InP by 19%, and the traceless dipoles of 6 defects in Si and diamond by 26%, with every clear sign right. Most of those levels' shifts are largely the band's own. No other host was checked, and so no oxide or nitride.", "definitions": "Strain and stress are positive in tension. The conventional cell's a lies along x and its b in the plane of x and y, and tensors are listed as xx, yy, zz, yz, xz and xy. The elastic dipole is minus the formation energy's slope in the strain, with the atoms' chemical potentials fixed. The relaxation volume is that energy's slope in the pressure, where 1 Å³ is 6.24 meV/GPa. It's the crystal's change of volume at a fixed number of sites. An atom's listed neighbours are only its nearest, and may leave out bonds that are over about a tenth longer. A charged defect's values depend on where its electrons go, and have the Fermi level tied to the valence band's top unless they name the conduction band. Where a strain splits either edge, dipoles and slopes take its mean, while the series takes the highest valence state and the lowest conduction one. Under biaxial strain the crystal is a film on the named plane with a free face, and under uniaxial stress a bar along the named direction with free sides, both by linear elasticity. The values hold only for the printed form and its copies under the host's symmetry. Any form on an unlike site or along an unlike bond wasn't strained, though it can lie close in energy and have slopes of the other sign.", "notes": ["By the search it can also take the charge +4 and +5, at which it wasn't strained.", "All the methods share a supercell and k-point that needn't have the host's symmetry. Where an unpaired electron has nearly equal orbitals to choose from, that can pick one or turn the dipole."], "host_crystal": {"space_group": "P4_2/mnm", "a_b_c_Å": {"HSE06": [4.755, 4.755, 3.188], "DD-r²SCAN": [4.721, 4.721, 3.172], "r²SCAN": [4.76, 4.76, 3.201]}, "volume_per_atom_Å3": {"HSE06": 12.01, "DD-r²SCAN": 11.78, "r²SCAN": 12.08}, "bulk_modulus_GPa": {"HSE06": 206, "DD-r²SCAN": 227, "r²SCAN": 203}, "elastic_constants_in_HSE06_GPa": {"C11": 259, "C12": 173, "C13": 155, "C33": 454, "C44": 101, "C66": 206}, "band_gap_eV": {"HSE06": 2.94, "DD-r²SCAN": 4.32, "r²SCAN": 1.78}, "gap_under_pressure_meV_per_GPa": {"HSE06": 55.0, "DD-r²SCAN": 53.7, "r²SCAN": 53.5, "G₀W₀": 69.0}, "dipole_to_add_per_unit_charge_for_the_conduction_band_in_HSE06_eV": [10.5, 10.5, 15.2, 0.0, 0.0, 0.0]}, "states": [{"charge": 0, "net_spin_μB": 1, "structure_in_HSE06": {"point_group_within_0.04_Å": "mm2", "in_words": "One N has 3 Sn at 2.10 to 2.11 Å, and lies on a site of O, which in the perfect crystal has 3 neighbours at a mean 2.06 Å. The largest moments, in μB, are 0.82 on N.", "nearest_atoms_Å": ["N 0.00 0.00 0.00", "Sn -1.48 -1.48 0.00", "Sn 0.96 0.96 -1.61", "Sn 0.96 0.96 1.61"]}, "Bader_charges_and_volumes_in_HSE06": "N -1.12 e and 13.8 Å³; the perfect host's O -1.32 e and 13.1 Å³; the perfect host's Sn +2.64 e and 9.8 Å³", "elastic_dipole_eV": {"HSE06": [3.8, 3.8, 4.1, 0.0, 0.0, 1.4], "DD-r²SCAN": [4.2, 4.2, 4.4, 0.0, 0.0, 1.6], "r²SCAN": [3.7, 3.7, 4.0, 0.0, 0.0, 1.3]}, "relaxation_volume_Å3": {"HSE06": 3.0, "DD-r²SCAN": 3.0, "r²SCAN": 3.0}, "slopes_of_the_formation_energy": {"meV_per_%_of_biaxial_strain": {"(0 0 1)": {"HSE06": -47, "DD-r²SCAN": -53, "r²SCAN": -47}}, "meV_per_%_of_strain_under_uniaxial_stress": {"[1 0 0]": {"HSE06": -10, "DD-r²SCAN": -10, "r²SCAN": -9}}}}, {"charge": -1, "net_spin_μB": 0, "structure_in_HSE06": {"point_group_within_0.1_Å": "mm2", "in_words": "One N has 3 Sn at 2.00 to 2.01 Å, and lies on a site of O, which in the perfect crystal has 3 neighbours at a mean 2.06 Å.", "nearest_atoms_Å": ["N 0.00 0.00 0.00", "Sn -1.41 1.41 0.00", "Sn 0.89 -0.89 -1.56", "Sn 0.89 -0.89 1.56"]}, "Bader_charges_and_volumes_in_HSE06": "N -1.62 e and 14.6 Å³", "elastic_dipole_eV": {"HSE06": [4.4, 4.4, 5.0, 0.0, 0.0, 1.6], "DD-r²SCAN": [4.8, 4.8, 5.3, 0.0, 0.0, 1.4], "r²SCAN": [4.5, 4.5, 5.0, 0.0, 0.0, 1.4]}, "relaxation_volume_Å3": {"HSE06": 3.5, "DD-r²SCAN": 3.4, "r²SCAN": 3.6}, "relaxation_volume_with_the_Fermi_level_at_the_conduction_band_Å3": {"HSE06": -5.3, "DD-r²SCAN": -5.2, "r²SCAN": -4.9}, "slopes_of_the_formation_energy": {"meV_per_%_of_biaxial_strain": {"(0 0 1)": {"HSE06": -54, "DD-r²SCAN": -59, "r²SCAN": -56}}, "meV_per_%_of_strain_under_uniaxial_stress": {"[1 0 0]": {"HSE06": -11, "DD-r²SCAN": -12, "r²SCAN": -11}}}}], "levels": [{"transition": "(0/-1)", "above_the_valence_band_eV": {"HSE06": 2.49, "DD-r²SCAN": 3.23, "r²SCAN": 1.65}, "growth_of_its_distance_from_the_valence_band_meV_per_GPa": {"HSE06": 4, "DD-r²SCAN": 3, "r²SCAN": 4}, "growth_of_its_distance_from_the_conduction_band_meV_per_GPa": {"HSE06": 52, "DD-r²SCAN": 51, "r²SCAN": 49}}], "agreement_of_the_methods": "Each of the defect's volumes and slopes has 3 methods. Of the 9 that aren't close to zero, they agree on every sign, and their range is a median 6% of the largest size.", "series_in_HSE06": {"hydrostatic_pressure": {"volume_change_%": [-1.5, 0.0, 1.5], "pressure_GPa": [3.22, 0.0, -2.96], "band_gap_eV": [3.117, 2.944, 2.778], "charge_0": {"change_in_formation_energy_meV": [58, 0, -56], "mean_distance_from_N_to_its_3_nearest_Sn_Å": [2.093, 2.103, 2.114]}, "charge_-1": {"change_in_formation_energy_meV": [69, 0, -68], "mean_distance_from_N_to_its_3_nearest_Sn_Å": [1.995, 2.003, 2.011]}, "(0/-1)_above_the_valence_band_eV": [2.499, 2.489, 2.477]}, "biaxial_strain_on_(0 0 1)": {"strain_%": [-2.0, -1.0, 0.0, 1.0, 2.0], "stress_GPa": [-6.99, -3.38, 0.0, 3.14, 6.02], "volume_change_per_unit_strain": 1.32, "band_gap_eV": [3.184, 3.058, 2.944, 2.844, 2.76], "rise_of_the_valence_top_beyond_its_mean_slope_meV": [-8, -2, 0, -2, -9], "charge_0": {"change_in_formation_energy_meV": [102, 49, 0, -45, -84], "mean_distance_from_N_to_its_3_nearest_Sn_Å": [2.088, 2.096, 2.103, 2.111, 2.119]}, "charge_-1": {"change_in_formation_energy_meV": [116, 56, 0, -53, -103], "mean_distance_from_N_to_its_3_nearest_Sn_Å": [1.992, 1.998, 2.003, 2.008, 2.012]}, "(0/-1)_above_the_valence_band_eV": [2.502, 2.496, 2.489, 2.48, 2.47]}, "uniaxial_stress_along_[1 0 0]": {"strain_%": [-1.0, 0.0, 1.0], "stress_GPa": [-1.34, 0.0, 1.36], "volume_change_per_unit_strain": 0.27, "band_gap_eV": [2.968, 2.944, 2.923], "charge_0": {"change_in_formation_energy_meV": [9, 0, -10], "mean_distance_from_N_to_its_3_nearest_Sn_Å": [2.102, 2.103, 2.105]}, "charge_-1": {"change_in_formation_energy_meV": [14, 0, -10], "mean_distance_from_N_to_its_3_nearest_Sn_Å": [2.002, 2.003, 2.004]}, "(0/-1)_above_the_valence_band_eV": [2.493, 2.489, 2.49]}}, "run_times": ["HSE06 relaxation and search for lower states of the perfect supercell, in the DFT code (120 atoms): 27 s on one H200.", "HSE06 relaxation and search for lower states, in the DFT code, 2 runs (120 atoms): 29 to 35 s each on one H200.", "HSE06 relaxations and searches for lower states under strain of the perfect supercell, in the DFT code, 2 runs (120 atoms): 42 to 43 s each on one H200.", "HSE06 relaxations and searches for lower states under strain of the perfect supercell, in the DFT code (120 atoms): 67 s on one H100.", "HSE06 relaxations and searches for lower states under strain, in the DFT code, 2 runs (120 atoms): 133 to 137 s each on one H200.", "DD-r²SCAN relaxation and search for lower states of the perfect supercell, in the DFT code (120 atoms): 31 s on one H200.", "DD-r²SCAN relaxation and search for lower states, in the DFT code, 2 runs (120 atoms): 29 to 30 s each on one H200.", "r²SCAN relaxation and search for lower states of the perfect supercell, in the DFT code (120 atoms): 69 s on 8 vCPUs (AMD EPYC).", "r²SCAN relaxation and search for lower states, in the DFT code, 2 runs (120 atoms): 91 to 107 s each on 8 vCPUs (AMD EPYC)."]}